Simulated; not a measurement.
{"capacitor": "A film of polar (Pca2₁) Hf₀.₅Zr₀.₅O₂ (001), 8 cation planes thick, at the polar bulk's lattice, between RhAl(110) electrodes, polarised upwards, with one O moved from the film's outermost layer into the electrode at the bottom face", "model": "It's a periodic stack at 0 K, which starts as one domain with abrupt, coherent interfaces, though the search may move their outermost anions. One slab of the electrode joins the film's top to the next image's bottom, which shorts the capacitor. The cell's area is 79.2 Å², each plane has 6 of the film's cations, and the electrodes are strained onto it. The alloy is one ordered arrangement, with the same composition in every layer, so its gap can differ from a random alloy's. Unless a change is named, the film starts stoichiometric, with each face ending in half of a plane of O, one for each outermost cation. Polarisation is counted from the cubic fluorite's, with every O kept between its two planes of cations.", "method": "Plane-wave PAW DFT in VASP 6.6.1 at 520 eV, with 2 irreducible k-points, Gaussian smearing of 0.15 eV and no spin. For each face the learned potential PET-MAD proposed structures, from a basin-hopping search of the registry and the outermost atoms' places, at one orientation of the electrode. Where it found several low ones, they were ranked by three DFT steps each, in a film of 6 cation planes whose middle was held as in the bulk. The whole stack's atoms and its third cell vector were then relaxed in r²SCAN+rVV10, with PET-MAD proposing the steps. Every other method is a single point on that structure. In that relaxed stack PET-MAD tried 18 anions to take and 24 places for the atom. After three DFT steps its best starts had 0.00 eV and 0.48 eV over the one that was relaxed in r²SCAN+rVV10, as a neutral cell. The defect repeats every 79 Å² (1.3×10¹⁴ cm⁻²), with its nearest image 5.2 Å away. A defect can trade electrons with the electrodes, and a charged one is then a sheet of charge, which can cost more than a dilute one would. No atom enters or leaves the cell. Where atoms took each other's sites, the defect is given where it ended. The emptied site is carried with the cation planes beside it. The bands' shifts are those of the electrostatic potential at the cations. A barrier is the distance from the Fermi level to the film's band edge, extrapolated to its outermost cations along the straight line of the electrostatic potential at its middle's atoms, whose slope is the field. In a polar (001) fluorite that line is fitted with a tail from each face, which falls to 31% a plane, so its field is the one that the middle would have without the faces' distortions. r²SCAN+rVV10's edges are those of a crystal that repeats the film's middle, on a Γ-centred mesh and without spin–orbit coupling. A layer's offset is null where it lacks a fifth or more of the bulk's anions. The outermost layer has the O on both sides of the outermost cations.", "known_errors": "Against measurements of which electrode takes more oxygen from Hf₀.₅Zr₀.₅O₂, three of four pairs are in the right order, which just misses our mark. TiN rightly comes before RuO₂, Mo and Pt, but W wrongly comes after Pt, by 0.3 eV (9%). Faces of nearly the same energy can have very different barriers, and the search can miss a lower one. Between HfO₂, Hf₀.₅Zr₀.₅O₂ and ZrO₂ on one electrode, beyond the usual shift between those films, 30% of the barriers differed by over 0.25 eV (14% of their mean), and the worst by 2.5 eV, which can reverse the change on switching. So such a difference may come from the face that was found, and not from the film or electrode.", "numerical_checks": "The relaxation took 4 DFT points, and left a largest force of 0.028 eV/Å. A single point with spin ended with no moment over 0.05 µB.", "the_film's_bulk": {"lattice": "stress-free", "atoms_in_its_cell": 12, "that_cell's_r²SCAN+rVV10_edges_A": [5.245, 5.035, 5.057], "angles_deg": [90.0, 90.0, 90.0], "gaps_eV": {"r²SCAN+rVV10": 4.59, "PBEsol": 4.03, "LDA": 3.97, "RPBE": 4.14, "TASK": 5.33, "HSE06": 5.75}, "the_polar_phase's_r²SCAN+rVV10_polarisation_across_the_film_uC_per_cm2": 54.7, "its_PBEsol_optical_permittivity": 5.22}, "the_electrodes": {"crystal": "CsCl-type RhAl", "face": "RhAl(110)", "r²SCAN+rVV10_bulk_a_b_c_A": [2.975, 2.975, 2.975], "principal_strains_to_fit_the_film_percent": [3.6, 1.8], "atomic_planes": 5, "atoms_in_its_first_plane": {"Al": 6, "Rh": 6}}, "energy_to_make_it_eV": {"r²SCAN+rVV10": 1.36, "PBEsol": 1.28, "LDA": 1.09, "RPBE": 1.59, "the_methods_agree_in_sign": "yes", "PBEsol_on_a_finer_k-mesh": 1.38}, "without_the_defect": {"outcome": "It stays polar, with 111% of the bulk's polarisation across its middle.", "r²SCAN+rVV10_barriers_at_the_bottom_and_top_eV": {"for_electrons": [1.52, 2.22], "for_holes": [3.11, 2.41]}, "r²SCAN+rVV10_upward_field_MV_per_cm": 4.0}, "r²SCAN+rVV10_surroundings": {"the_emptied_site": {"height_above_the_bottom_cation_plane_A": -1.7, "its_nearest_atoms_before_A": "Al 1.76; Zr 2.07; Rh 2.14; Rh 2.39; O 2.54; O 2.64; O 2.73; O 2.76", "and_after_A": "Rh 1.28; Al 1.74; Zr 2.07; Rh 2.37; O 2.57; O 2.64; O 2.65; O 2.76"}, "the_moved_or_added_atom": {"height_above_the_bottom_cation_plane_A": -3.8, "its_nearest_atoms_A": "Al 1.79; Al 1.81; Al 2.09; Rh 2.19; Rh 2.23; O 2.49", "Bader_charge_e": -1.57, "depth_past_the_electrode's_first_plane_of_metal_A": 1.11}, "electrons_that_the_electrode's_own_atoms_gain_at_the_bottom_and_top_by_Bader": [-0.39, -0.14], "cation_planes_from_the_bottom": {"height_A": [0.0, 2.48, 5.01, 7.54, 10.06, 12.57, 15.07, 17.51], "cations'_offset_above_their_layer's_anions_A": [null, 0.31, 0.32, 0.33, 0.33, 0.34, 0.35, null], "that_offset_in_the_bulk_A": [0.29, 0.29, 0.29, 0.29, 0.29, 0.29, 0.29, 0.29], "states_at_the_Fermi_level_per_eV_and_cation": [0.037, 0.0015, 0.00014, 1.3e-05, 3e-05, 0.00035, 0.0037, 0.074], "cations'_mean_Bader_charge_e": [2.48, 2.67, 2.67, 2.67, 2.67, 2.67, 2.66, 2.41], "that_offset_without_the_defect_A": [null, 0.3, 0.32, 0.32, 0.32, 0.33, 0.34, null], "the_defect's_shift_of_the_bands_against_the_Fermi_level_eV": [-0.04, -0.06, -0.06, -0.03, -0.02, -0.01, -0.01, 0.0]}}, "r²SCAN+rVV10_structure": {"formula": "O96Hf24Zr24Al30Rh30", "cell_A": [[5.245, 0.0, 0.0], [0.005, 15.105, 0.0], [-1.552, -1.072, 31.092]], "only_these_atoms_are_printed": "those within 4.5 Å of the defect", "the_emptied_site_x_y_z_A": [2.34, 1.39, -1.7], "atoms_x_y_z_A": "Rh 0.83 4.68 -6.92; Al 5.24 14.67 -6.90; Al 3.45 4.62 -6.88; Rh 4.36 2.11 -6.87; Al 1.74 2.17 -6.84; Rh 0.98 0.69 -4.98; Al 1.73 13.32 -4.90; Rh 4.33 6.00 -4.86; Rh 4.40 13.35 -4.82; Al 5.16 3.57 -4.80; Al 3.57 0.89 -4.77; Rh 2.49 3.48 -4.77; O 4.99 2.06 -3.80; Rh 2.52 14.55 -3.03; Rh 0.76 4.97 -2.80; Al 3.33 4.85 -2.73; Al 5.12 14.30 -2.63; Rh 3.20 1.95 -2.48; Al 0.89 2.02 -2.42; O 5.03 0.75 -1.69; O 3.76 13.44 -1.44; O 3.45 3.88 -1.23; O 1.00 13.72 -1.23; O 0.75 3.34 -1.21; Zr 2.35 12.69 0.00; Zr 2.42 2.52 0.03; Hf 5.06 14.93 0.15; O 3.30 0.77 0.69; O 0.73 1.46 0.83; O 1.32 3.93 1.24; O 3.99 3.41 1.24; O 3.94 13.51 1.25; O 1.32 13.97 1.30"}, "notes_on_the_results": {"doubts": ["In this stack, the bottom electrode's plane 1, counted from the film, rearranged, with atoms 0.5 Å (rms) from its crystal's sites."]}, "run_times": ["r²SCAN+rVV10 relaxation of the film's bulk crystal in VASP (12 atoms): 974 s on 32 vCPUs (AMD EPYC).", "r²SCAN+rVV10, PBEsol, LDA, RPBE, TASK band edges of the film's bulk crystal in VASP (12 atoms): 110 s on 32 vCPUs (AMD EPYC).", "HSE06 band edges of the film's bulk crystal in VASP (12 atoms): 2,856 s on 32 vCPUs (AMD EPYC).", "r²SCAN+rVV10 Berry phases and PBEsol optical permittivity of the film's bulk crystal in VASP (12 atoms): 1,084 s on 32 vCPUs (AMD EPYC).", "r²SCAN+rVV10 relaxation of an electrode's bulk crystal in VASP (2 atoms): 98 s on 16 vCPUs (AMD EPYC).", "search for an interface's structure with the learned potential PET-MAD, 2 runs (132 atoms): 497 to 807 s each on 32 vCPUs (AMD EPYC, Intel Xeon).", "first relaxation of a capacitor with the learned potential PET-MAD, 8 runs (168 to 204 atoms): 19 to 25 s each on 8 vCPUs (AMD EPYC, Intel Xeon).", "r²SCAN+rVV10 relaxation of a capacitor in VASP, with steps from PET-MAD, 10 runs (168 to 204 atoms): 1,923 to 5,579 s each on 32 vCPUs (AMD EPYC, Intel Xeon).", "search for a defect's site with the learned potential PET-MAD, 2 runs (204 atoms): 254 to 353 s each on 32 vCPUs (AMD EPYC, Intel Xeon).", "r²SCAN+rVV10 single point of a capacitor in VASP, with Bader charges by critic2, 2 runs (204 atoms): 1,539 to 2,346 s each on 32 vCPUs (AMD EPYC, Intel Xeon).", "PBEsol, LDA, RPBE single points of a capacitor in VASP, 2 runs (204 atoms): 892 to 1,515 s each on 32 vCPUs (AMD EPYC, Intel Xeon).", "PBEsol single point of a capacitor in VASP, 2 runs (204 atoms): 1,392 to 1,586 s each on 32 vCPUs (AMD EPYC).", "r²SCAN+rVV10 single point of a capacitor with spin in VASP, 2 runs (204 atoms): 3,415 to 4,227 s each on 32 vCPUs (AMD EPYC, Intel Xeon).", "TASK single point of a capacitor in VASP (204 atoms): 2,395 s on 32 vCPUs (AMD EPYC).", "r²SCAN+rVV10 band edges and Berry phase of a crystal that repeats the film's middle in VASP (12 atoms): 101 s on 32 vCPUs (AMD EPYC)."]}